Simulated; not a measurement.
{"reaction": "Sc(Me-amd)Cp2 + N2H4 → Sc(NH2NH)Cp2 + HMe-amd", "what": "Protolysis in the gas: the NH2NH of N2H4 takes the place of Me-amd on Sc, and that leaves with its H.", "abbreviations": {"HMe-amd": "N,N'-dimethylacetamidine, C4H10N2", "Me-amd": "N,N'-dimethylacetamidinate, C4H9N2", "Cp": "cyclopentadienyl, C5H5"}, "about": "One reaction of two uncharged molecules in the gas. The first is a precursor for atomic layer or chemical vapour deposition, a fragment of one or the product of its earlier exchanges, and the other a co-reactant, etchant, by-product or radical that it may meet. Such reactions run where doses overlap, and are only analogues of those on a surface. The reaction was listed by rule, so the same pair may react faster in another way, and its molecules may never have been made. Each is taken as a monomer, though some, such as BH3 and many of Al's, dimerise. Formulas show which atoms are joined, and no multiple bonds.", "method": {"program": "PySCF 2.15.1, in Gaussian basis sets with density fitting. Elements beyond Kr have scalar-relativistic core potentials, and lighter ones no relativity.", "search": "The learned potential OrbMol-v2 searched each molecule's shapes, conformers and spins. It sought the path from random guesses with the bonds half made, and by drawing the free molecules together, and followed each saddle down on both sides. Isomers of one complex are taken to interconvert freely.", "structures": "The lowest few forms of each molecule and the lowest path's saddles were relaxed in ωB97X-D3(BJ), in def2-TZVP with def2-SVP on C and H. So were that path's intermediates, and the reactants' complex and the deepest one where the potential binds them by over 34 kJ/mol, in one whole spin. That functional also gave the harmonic vibrations (by finite differences), the dipoles, the Mayer bond orders and the Hirshfeld charges, whose free atoms are spherical, spin-restricted Hartree–Fock ones.", "energies": "Single points on those structures in def2-TZVPD, with no counterpoise correction. ωB97M-V is the main method, and each molecule has the spin that is lowest in it. Open shells are unrestricted, and so is a singlet saddle, pair's complex or molecule with a partly filled d shell, where ωB97X-D3(BJ) finds that lower. Those states were tested for stability only in that functional, from which the others start. The d⁰ molecules of Cr, Ru and Os were tested too, unless a doubt says otherwise, but are taken as open shells only where all four functionals prefer that by 8 kJ/mol or more, since exact exchange favours it. Other singlet molecules are restricted and untested. r²SCAN has no exact exchange, and usually puts barriers too low. Spin–orbit coupling is left out, but for the levels of free O, OH and halogen atoms, which are from separate first-order PBE0 runs in our DFT code.", "thermal_terms": "Ideal gases at 1 bar, of rigid rotors with unscaled harmonic vibrations, each in one conformer. The entropy of modes under about 100 cm⁻¹ is damped by Grimme's formula. All the methods share these terms.", "rates": "Transition-state theory from the free reactants over each saddle, with Eckart's tunnelling. That is in series with their meeting, as hard spheres 5 Å across, and with the products' parting, by detailed balance with such a meeting (or for a single product, with its falling apart at kT/h). They're forward rates, in the limit of high pressure, with any complex in a steady state. An error of 10 kJ/mol changes one eightfold at 300 °C. The shared entropies' error can be tenfold too, and isn't in the spread."}, "known_errors": ["Against measurements on small molecules, ωB97M-V missed three of our five marks. Its reaction enthalpies are off by 7 kJ/mol on average (8%) in 27 cases with no transition metal, which passed, and by 20 (24%) in 14 with one, which missed. Its 16 rates of abstraction are off threefold on average, which passed. Its 12 other rates are off twentyfold, and their changes between like cases by 106%, which missed. The worst are its only two of transition metals: Ti(NMe2)4 with NH3 is ten million times too slow, for no known reason, and Fe(CO)4 with H2, which changes spin, 20,000 times too fast. Its 20 activation energies are off by 7 kJ/mol (42%), which missed. In that order CCSD(T), which lacks that Ti case, is off by 6%, 16%, elevenfold, eightfold and 21%. Four more cases have no calculated rate. Nearly all the rates are of silanes and germanes, and none is of Mo, W, Ru, Rh or Ir, nor of an exchange between centres, a silylation, an addition to an oxo or a transfer of O.", "In 47 random cases with a rate, most of them small, a separate search from other random starts gave one over ten times higher in 1 (2%), by 300,000 times, and over ten times lower in 2.", "DFT refines only the potential's lowest saddle for a stage, unless that fails. "], "molecules": {"Sc(Me-amd)Cp2": {"spin": "singlet", "reacting_bonds": ["Sc–N 2.18 Å, order 0.58; summed over that group's 2 donor atoms, 1.16"], "charges_e": ["Sc +0.42"], "dipole_D": 2.59, "symmetry_number": 1}, "N2H4": {"spin": "singlet", "reacting_bonds": ["H–N 1.02 Å, order 0.99"], "dipole_D": 2.04, "symmetry_number": 2}, "Sc(NH2NH)Cp2": {"spin": "singlet", "reacting_bonds": ["Sc–N 2.07 Å, order 0.89; summed over that group's 2 donor atoms, 1.40"], "charges_e": ["Sc +0.41"], "dipole_D": 2.41, "symmetry_number": 1}, "HMe-amd": {"spin": "singlet", "reacting_bonds": ["H–N 1.00 Å, order 0.97"], "dipole_D": 2.53, "symmetry_number": 1}}, "reaction_enthalpy_at_298_K_kJ_mol": {"ωB97M-V": 66.7, "PW6B95-D3(BJ)": 64.6, "PBE0-D3(BJ)": 66.6, "r²SCAN-D4": 60.2, "range": "6.5 kJ/mol, 10% of their mean size", "signs": "agree"}, "of_which_zero_point_kJ_mol": 1.7, "ωB97M-V_reaction_free_energy_at_1_bar_kJ_mol": {"100 °C": 62.3, "200 °C": 59.7, "300 °C": 56.8, "400 °C": 53.6}, "paths": [{"whole_spin": "singlet", "tries": 112, "path": "The lowest found. A lower one may exist.", "stages": [{"saddle_between": "the reactants' complex and the products' complex, by descents on the potential, whose saddle is like this one", "imaginary_mode_cm-1": "1073i", "enthalpy_over_the_free_reactants_at_298_K_kJ_mol": {"ωB97M-V": -10.9, "PW6B95-D3(BJ)": -8.4, "PBE0-D3(BJ)": -19.7, "r²SCAN-D4": -26.7, "range": "18.3 kJ/mol, 111% of their mean size", "signs": "agree"}, "of_which_zero_point_kJ_mol": -0.6, "entropy_at_298_K_J_mol_K": -204.9, "parting": ["Sc–N 2.22 Å, order 0.52; summed over that group's 2 donor atoms, 0.55", "H–N 1.29 Å, order 0.60"], "forming": ["Sc–N 2.19 Å, order 0.68; summed over that group's 2 donor atoms, 0.74", "H–N 1.28 Å, order 0.43"], "charge_on_the_first_reactants_atoms_e": 0.04, "structure_Å": "Sc 0.00 0.00 0.00; C -2.08 2.21 -3.65; H -3.09 2.61 -3.46; H -2.08 1.74 -4.65; H -1.40 3.07 -3.70; N -1.62 1.32 -2.61; C -2.25 0.22 -2.25; C -3.54 -0.19 -2.93; H -4.39 0.05 -2.28; H -3.56 -1.27 -3.12; H -3.68 0.34 -3.88; N -1.75 -0.53 -1.27; C -2.54 -1.65 -0.78; H -2.11 -2.01 0.16; H -3.59 -1.37 -0.57; H -2.55 -2.50 -1.48; C 2.30 -0.90 -0.42; H 3.08 -0.21 -0.74; C 1.43 -1.64 -1.25; H 1.40 -1.63 -2.34; C 0.58 -2.41 -0.42; H -0.20 -3.09 -0.76; C 0.90 -2.12 0.93; H 0.43 -2.55 1.81; C 1.98 -1.20 0.93; H 2.47 -0.78 1.80; C 0.12 1.87 1.64; H 1.00 2.51 1.62; C -0.03 0.69 2.39; H 0.71 0.26 3.07; C -1.30 0.14 2.11; H -1.72 -0.77 2.54; C -1.96 1.01 1.20; H -2.95 0.87 0.79; C -1.08 2.07 0.90; H -1.28 2.88 0.21; N 0.64 1.53 -1.43; H -0.53 1.54 -1.97; H 0.84 2.45 -1.04; N 1.49 1.39 -2.58; H 2.07 0.56 -2.45; H 0.89 1.19 -3.37"}], "lowest_complexes_found": [{"what": "the reactants' complex", "enthalpy_over_the_free_reactants_at_298_K_kJ_mol": {"ωB97M-V": -41.0, "PW6B95-D3(BJ)": -43.5, "PBE0-D3(BJ)": -34.3, "r²SCAN-D4": -41.4, "range": "9.2 kJ/mol, 23% of their mean size", "signs": "agree"}, "entropy_at_298_K_J_mol_K": -184.5, "parting": ["Sc–N 2.23 Å, order 0.53; summed over that group's 2 donor atoms, 1.02", "H–N 1.01 Å, order 0.98"], "forming": ["Sc–N 2.42 Å, order 0.36; summed over that group's 2 donor atoms, 0.39", "H–N 2.53 Å, order 0.00"], "charge_on_the_first_reactants_atoms_e": -0.18}]}], "rates": {"°C": [100, 200, 300, 400], "log10_rate_constant_cm3_per_molecule_and_s": {"ωB97M-V": [-18.3, -16.2, -15.6, -15.5], "PW6B95-D3(BJ)": [-18.0, -16.2, -15.8, -15.7], "PBE0-D3(BJ)": [-18.3, -16.1, -15.0, -14.8], "r²SCAN-D4": [-17.4, -15.4, -14.4, -14.3], "range": [0.9, 0.8, 1.4, 1.4]}, "ωB97M-V_log10_chance_per_collision": [-8.9, -6.9, -6.3, -6.3], "ωB97M-V_limited_at_300_°C_by": "a saddle", "ωB97M-V_tunnelling_factor_at_the_highest_saddle": [1.0, 1.0, 1.0, 1.0]}, "doubts": ["Some of these results are doubtful; see the notes after them."], "notes_on_the_results": {"doubts": ["Its highest saddle lies below the free reactants in electronic energy, where transition-state theory overstates the rate. No barrier was sought on the way into the complex before it."]}, "run_times": ["search over shapes, conformers and spins, with the learned potential OrbMol-v2, 2 runs (26 to 36 atoms): 170 to 373 s each on 16 vCPUs (AMD EPYC).", "ωB97X-D3(BJ) relaxations and vibrations, and single points in four functionals, in PySCF, 2 runs (26 to 36 atoms): 2,076 to 10,709 s each on 16 vCPUs (AMD EPYC).", "search over shapes, conformers and spins, with the learned potential OrbMol-v2, 2 runs (6 to 16 atoms): 16 to 56 s each on 4 vCPUs (AMD EPYC).", "ωB97X-D3(BJ) relaxations and vibrations, and single points in four functionals, in PySCF (6 atoms): 35 s on 4 vCPUs (AMD EPYC).", "ωB97X-D3(BJ) relaxations and vibrations, and single points in four functionals, in PySCF (16 atoms): 518 s on 8 vCPUs (Intel Xeon).", "search for a reaction's path, with the learned potential OrbMol-v2 (42 atoms): 3,198 s on 16 vCPUs (AMD EPYC).", "ωB97X-D3(BJ) saddle search and vibrations, and single points in four functionals, in PySCF (42 atoms): 8,096 s on 32 vCPUs (Intel Xeon).", "ωB97X-D3(BJ) relaxation of a complex, its vibrations, and single points in four functionals, in PySCF (42 atoms): 15,455 s on 32 vCPUs (Intel Xeon)."]}